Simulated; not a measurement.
{"material": "Pmmn RuB₂(110) on Pnma Sb₂Se₃(101)", "family": "metals on semiconductors and insulators", "design": {"substrate": "Sb2Se3", "film": "RuB2", "fit": 1}, "method": "One abrupt interface between two stoichiometric slabs in vacuum, at 0 K, with the film strained to the substrate. Indices are on the axes of each space group's standard setting. Each crystal was relaxed beforehand in r²SCAN+rVV10 in VASP. The learned potential PET-MAD ranked its faces and endings, and with D3 chose the arrangement, and but for magnetic metals and some other magnets set the film's thinning and inner displacements and each slab's far face, which DFT holds as they are. r²SCAN+rVV10 in our DFT code (PAW, 480 eV, dipole correction) relaxed up to 6 Å on each side of the interface, and the same atoms of each slab alone, for up to three pairs of endings. The values are those of the pair with the highest work of separation less the cost of its two cuts, which is the potential's less what the bare slabs gain in DFT. Band edges are those of the unstrained bulk crystals in HSE06, plus any spin–orbit shift from r²SCAN in VASP, lined up by the atoms' potentials in each slab's middle, and followed to the interface along any field there.", "check_against_measurements": {"summary": "The barriers were compared with published measurements on 249 pairs, whatever face was measured and with a pair's two barriers related by its measured gap, and were 0.45 eV off for electrons and 0.53 for holes (root mean square), with the largest misses on wide gaps. Their differences between two substrates under one metal beat predicting none, though for electrons only narrowly without the gaps of over 5 eV, but those between two metals on one substrate didn't: they were 0.44 eV off against 0.38, though 70% of those measured at 0.2 eV or more had the right sign. The works were compared with those of 62 pairs, mostly from liquid drops on ceramics or glass and then raised by 28% (the median by which the solid metals' calculated surface energies exceed their liquids' measured surface tensions), and were 0.76 J/m² too high on average, most of all on nitrides, SiC and diamond, and their differences were worse than predicting none (1.04 against 0.54 J/m²). The dipole is unchecked. Where two metals' barriers were calculated to differ by 0.65 eV or more, the measured difference was typically a third of that, so a ranking of metals is the calculation's, and may not hold in real contacts. The 25 electron barriers that were calculated at 0.6 eV or less, with 1.5 eV or more for holes, were 0.5 eV too low on average. About a fifth of the library was added after this comparison: most of its magnets, ordered alloys and semimetals, every crystal of over 24 atoms, and those with Pr, Nd or a noble gas. Eleven electron barriers with those metals, seven of them Cr's, were then 0.77 eV off, or 0.43 without Cr on BN, which was 2.2 eV too low. Three more were stopped unfinished.", "properties": {"electron barrier": {"bar": "missed, with an error in a change of substrate of 0.63 eV, against a bar of 0.40 and 1.31 for predicting no change", "least_change_taken_as_resolved": "0.65 eV"}, "hole barrier": {"bar": "missed, with an error in a change of substrate of 0.80 eV, against a bar of 0.40 and 1.71 for predicting no change", "least_change_taken_as_resolved": "0.8 eV"}}, "failed": {"a barrier's change between two metals on one substrate": "an error of 0.44 eV, against a bar of 0.40 and 0.38 for predicting no change", "work of separation": "an error in a change of 1.04 J/m², against a bar of 0.45 and 0.54 for predicting no change"}}, "known_limit": "Against measurements of liquid metals on crystals with a gap, this method's works of separation did worse than predicting no change. They are those of ideal, clean faces, and can be many times the measured ones, above all on diamond, SiC and nitrides.", "warnings": ["Nothing tests how far the two crystals would react in time, or whether this interface could be grown. Other faces, endings or oxygen contents can give very different values."], "caution": "Some of these results are doubtful; see the notes after them.", "substrate": {"formula": "Sb2Se3", "space_group": "Pnma", "lattice_lengths_A": [11.993, 3.991, 11.636], "face": "(101)", "cells_in_the_ending": 1, "outer_planes_before_relaxing": "Se, Se at 1.4 Å, Sb at 1.8 Å, SbSe at 2.2 Å", "on_the_relaxed_bare_face": "each element's outermost atom lies at a depth of 0.0 Å for Se and 1.7 Å for Sb", "hse06_gap_eV": 1.34, "r2scan_rvv10_gap_without_spin_orbit_coupling_eV": 1.12, "spin_orbit_coupling_included": true, "bare_ionisation_energy_eV": 5.89, "bare_electron_affinity_eV": 4.55}, "film": {"formula": "RuB2", "space_group": "Pmmn", "lattice_lengths_A": [2.861, 4.645, 4.038], "face": "(110)", "cells_in_the_ending": 1, "outer_planes_before_relaxing": "B₂, Ru₂ at 0.5 Å, B₂ at 1.0 Å, B₂ at 2.4 Å", "on_the_relaxed_bare_face": "each element's outermost atom lies at a depth of 0.0 Å for B and 0.4 Å for Ru", "note": "The lattice lengths are the unstrained crystal's, and the bare levels the strained film's.", "bare_work_function_eV": 5.34}, "fit": "3 cells of RuB₂(110) on 1 of Sb₂Se₃(101), with [001] along [010], in 66.7 Å² and 150 atoms; the film is strained by +2.1% and −1.1% in the plane and −0.3% along its normal", "values": {"electron_barrier_eV": 0.74, "hole_barrier_eV": 0.6, "work_of_separation_J_per_m2": 1.36, "shortest_distance_across_A": 1.94, "interface_dipole_eV": 0.04}, "standard_errors": {}, "definitions": {"electron_barrier_eV": "The substrate's conduction edge less the Fermi level.", "hole_barrier_eV": "The Fermi level less the substrate's valence edge.", "work_of_separation_J_per_m2": "The energy to part the interface into two relaxed slabs, with the film still strained.", "shortest_distance_across_A": "The shortest distance between an atom of the substrate and one of the film.", "interface_dipole_eV": "How far joining raises the film's levels against the substrate's, from where a common vacuum level puts them."}, "search": ["the learned potential PET-MAD, with D3's dispersion, relaxed 32 placings, and has a work of separation of 1.50 J/m² for this one", "Sb₂Se₃ ends, before relaxing and in one cell of its face, in Se, Se at 1.4 Å, Sb at 1.8 Å, SbSe at 2.2 Å", "RuB₂ ends, before relaxing and in one cell of its face, in B₂, Ru₂ at 0.5 Å, B₂ at 1.0 Å, B₂ at 2.4 Å"], "other_endings": [], "bonding": "shortest distance across 1.94 Å (B–Se, the film's atom first); contacts within 1.17 times their covalent radii and 0.7 Å of both atoms' shortest: B–Se 4.5 per nm² at 1.94–2.07 Å, B–Sb 3.0 per nm² at 2.26 Å, Ru–Se 4.5 per nm² at 2.58–2.63 Å, Ru–Sb 1.5 per nm² at 2.73 Å", "structure": {"cell_A": [[3.991, 0.0, 0.0], [0.0, 16.71, 0.0], [0.0, 0.0, 50.4]], "symbols": "Se Se Sb Se Sb Sb Se Sb Se Se Se Se Sb Se Sb Sb Se Sb Se Se Se Se Sb Se Sb Sb Se Sb Se Se Se Se Sb Se Sb Sb Se Sb Se Se Se Se Sb Se Sb Sb Se Sb Se Se Se Se Sb Se Sb Sb Se Sb Se Se B B Ru Ru B B B B Ru Ru B B B B Ru Ru B B B B Ru Ru B B B B Ru Ru B B B B Ru Ru B B B B Ru Ru B B B B Ru Ru B B B B Ru Ru B B B B Ru Ru B B B B Ru Ru B B B B Ru Ru B B B B Ru Ru B B B B Ru Ru B B B B Ru Ru B B", "substrate_atoms": 60, "positions_from_the_learned_potential_A": [[3.0, 14.91, 6.65], [1.0, 11.79, 7.91], [1.0, 14.41, 8.31], [0.99, 8.28, 8.35], [2.98, 6.59, 8.81], [2.99, 11.04, 9.74], [1.0, 4.12, 9.77], [2.99, 2.0, 10.39], [3.0, 13.41, 10.75], [1.0, 0.18, 11.11], [2.99, 6.96, 11.41], [1.0, 10.4, 11.92], [0.99, 5.1, 12.15], [2.99, 2.97, 12.78], [1.0, 12.84, 12.8], [1.0, 0.63, 13.76], [2.99, 15.55, 13.93], [2.99, 9.5, 14.26], [2.99, 12.14, 14.64], [2.99, 6.31, 14.84], [1.0, 9.39, 16.06], [1.0, 3.56, 16.25], [1.0, 6.2, 16.63], [1.0, 0.15, 16.97], [2.99, 15.07, 17.13], [2.99, 2.85, 18.09], [1.0, 12.73, 18.11], [2.99, 10.6, 18.73], [2.99, 5.29, 19.0], [1.0, 8.78, 19.48], [2.99, 15.53, 19.76], [1.0, 2.3, 20.24], [1.0, 13.71, 20.52], [2.99, 11.58, 21.14], [1.0, 4.74, 21.15], [1.0, 9.23, 22.12], [2.99, 7.45, 22.28], [2.99, 1.4, 22.62], [2.99, 4.04, 22.99], [2.99, 14.92, 23.19], [1.0, 1.29, 24.41], [1.0, 12.16, 24.6], [1.0, 14.81, 24.98], [1.0, 8.76, 25.32], [2.99, 6.97, 25.48], [2.99, 11.46, 26.44], [0.97, 4.69, 26.37], [2.95, 2.25, 27.41], [3.01, 14.0, 27.4], [0.97, 0.61, 28.17], [2.97, 7.55, 28.11], [0.95, 10.94, 28.53], [1.05, 5.69, 28.72], [2.95, 3.67, 29.64], [1.12, 13.37, 29.28], [1.31, 2.09, 31.42], [0.42, 15.64, 31.74], [2.74, 9.69, 31.17], [3.1, 12.32, 31.42], [1.35, 7.16, 31.72], [3.47, 8.75, 43.75], [2.31, 5.97, 43.74], [1.51, 9.6, 43.37], [0.28, 6.81, 43.36], [2.32, 7.61, 43.11], [3.47, 4.82, 43.11], [3.44, 7.22, 41.48], [2.34, 10.01, 41.48], [1.5, 8.02, 40.98], [0.29, 5.23, 40.97], [2.34, 6.03, 40.54], [3.44, 8.82, 40.54], [3.44, 5.67, 39.06], [2.34, 8.46, 39.06], [1.5, 6.47, 38.59], [0.28, 9.26, 38.59], [2.34, 10.06, 38.12], [3.44, 7.28, 38.12], [3.43, 9.7, 36.63], [2.34, 6.92, 36.64], [1.49, 4.92, 36.2], [0.29, 7.73, 36.18], [2.34, 8.51, 35.67], [3.43, 5.71, 35.74], [3.45, 8.15, 34.17], [2.37, 5.33, 34.2], [1.5, 8.95, 33.71], [0.34, 6.09, 33.85], [2.4, 6.91, 33.37], [3.48, 9.74, 33.29], [3.47, 3.18, 43.75], [2.31, 0.4, 43.74], [1.51, 4.03, 43.37], [0.28, 1.24, 43.36], [2.32, 2.04, 43.11], [3.47, 15.96, 43.11], [3.44, 1.65, 41.48], [2.34, 4.44, 41.48], [1.5, 2.45, 40.98], [0.29, 16.37, 40.97], [2.34, 0.46, 40.54], [3.44, 3.25, 40.54], [3.44, 0.1, 39.06], [2.34, 2.89, 39.06], [1.5, 0.9, 38.59], [0.28, 3.69, 38.59], [2.34, 4.49, 38.12], [3.44, 1.71, 38.12], [3.43, 4.11, 36.65], [2.34, 1.35, 36.63], [1.5, 16.1, 36.2], [0.3, 2.13, 36.17], [2.35, 2.93, 35.69], [3.44, 0.16, 35.71], [3.47, 2.53, 34.12], [2.35, 16.52, 34.18], [1.55, 3.42, 33.77], [0.32, 0.54, 33.79], [2.4, 1.39, 33.24], [3.52, 4.19, 33.43], [3.47, 14.32, 43.75], [2.31, 11.54, 43.74], [1.51, 15.17, 43.37], [0.28, 12.38, 43.36], [2.32, 13.18, 43.11], [3.47, 10.39, 43.11], [3.44, 12.79, 41.48], [2.34, 15.58, 41.48], [1.5, 13.59, 40.98], [0.29, 10.8, 40.97], [2.34, 11.6, 40.54], [3.44, 14.39, 40.54], [3.44, 11.24, 39.06], [2.34, 14.03, 39.06], [1.5, 12.04, 38.59], [0.28, 14.83, 38.59], [2.34, 15.63, 38.12], [3.44, 12.85, 38.12], [3.44, 15.28, 36.65], [2.35, 12.47, 36.65], [1.49, 10.49, 36.13], [0.29, 13.28, 36.19], [2.33, 14.07, 35.74], [3.44, 11.29, 35.68], [3.38, 13.71, 34.23], [2.34, 10.93, 34.15], [1.43, 14.53, 33.87], [0.29, 11.76, 33.81], [2.31, 12.57, 33.29], [3.38, 15.28, 33.36]], "relaxed_positions_A": [[3.0, 14.91, 6.65], [1.0, 11.79, 7.91], [1.0, 14.41, 8.31], [0.99, 8.28, 8.35], [2.98, 6.59, 8.81], [2.99, 11.04, 9.74], [1.0, 4.12, 9.77], [2.99, 2.0, 10.39], [3.0, 13.41, 10.75], [1.0, 0.18, 11.11], [2.99, 6.96, 11.41], [1.0, 10.4, 11.92], [0.99, 5.1, 12.15], [2.99, 2.97, 12.78], [1.0, 12.84, 12.8], [1.0, 0.63, 13.76], [2.99, 15.55, 13.93], [2.99, 9.5, 14.26], [2.99, 12.14, 14.64], [2.99, 6.31, 14.84], [1.0, 9.39, 16.06], [1.0, 3.56, 16.25], [1.0, 6.2, 16.63], [1.0, 0.15, 16.97], [2.99, 15.07, 17.13], [2.99, 2.85, 18.09], [1.0, 12.73, 18.11], [2.99, 10.6, 18.73], [2.99, 5.29, 19.0], [1.0, 8.78, 19.48], [2.99, 15.53, 19.76], [1.0, 2.3, 20.24], [1.0, 13.71, 20.52], [2.99, 11.58, 21.14], [1.0, 4.74, 21.15], [1.0, 9.23, 22.12], [2.99, 7.45, 22.28], [2.99, 1.4, 22.62], [2.99, 4.04, 22.99], [2.99, 14.92, 23.19], [1.0, 1.29, 24.41], [1.0, 12.16, 24.6], [1.0, 14.81, 24.98], [1.0, 8.76, 25.32], [2.99, 6.97, 25.48], [2.99, 11.46, 26.44], [0.99, 4.73, 26.38], [2.93, 2.2, 27.4], [2.96, 13.96, 27.41], [0.96, 0.58, 28.18], [3.01, 7.57, 28.09], [0.96, 10.87, 28.54], [1.11, 5.71, 28.73], [2.98, 3.69, 29.58], [1.13, 13.29, 29.33], [1.4, 2.13, 31.42], [0.52, 15.58, 31.75], [2.86, 9.68, 31.18], [2.95, 12.35, 31.33], [1.43, 7.13, 31.72], [3.57, 8.75, 43.78], [2.41, 5.96, 43.78], [1.61, 9.6, 43.4], [0.39, 6.81, 43.4], [2.42, 7.61, 43.14], [3.57, 4.82, 43.15], [3.54, 7.22, 41.51], [2.44, 10.0, 41.52], [1.6, 8.01, 41.01], [0.39, 5.23, 41.01], [2.45, 6.03, 40.58], [3.54, 8.82, 40.58], [3.54, 5.67, 39.09], [2.44, 8.45, 39.09], [1.6, 6.47, 38.63], [0.39, 9.26, 38.62], [2.44, 10.06, 38.16], [3.54, 7.28, 38.16], [3.53, 9.69, 36.66], [2.45, 6.91, 36.67], [1.59, 4.92, 36.23], [0.39, 7.72, 36.19], [2.44, 8.5, 35.69], [3.53, 5.7, 35.75], [3.56, 8.13, 34.17], [2.47, 5.31, 34.21], [1.6, 8.91, 33.76], [0.44, 6.06, 33.85], [2.51, 6.88, 33.35], [3.59, 9.72, 33.31], [3.57, 3.18, 43.78], [2.41, 0.39, 43.78], [1.61, 4.03, 43.4], [0.39, 1.24, 43.4], [2.42, 2.04, 43.14], [3.57, 15.96, 43.15], [3.54, 1.65, 41.51], [2.44, 4.43, 41.52], [1.6, 2.44, 41.01], [0.39, 16.37, 41.01], [2.45, 0.46, 40.58], [3.54, 3.25, 40.58], [3.54, 0.1, 39.09], [2.44, 2.88, 39.09], [1.6, 0.9, 38.63], [0.39, 3.68, 38.62], [2.44, 4.49, 38.16], [3.54, 1.71, 38.16], [3.53, 4.1, 36.68], [2.46, 1.33, 36.66], [1.6, 16.08, 36.23], [0.41, 2.12, 36.2], [2.46, 2.92, 35.71], [3.54, 0.14, 35.72], [3.56, 2.5, 34.13], [2.44, 16.49, 34.18], [1.63, 3.39, 33.83], [0.43, 0.49, 33.82], [2.5, 1.37, 33.25], [3.59, 4.15, 33.44], [3.57, 14.32, 43.78], [2.41, 11.53, 43.78], [1.61, 15.17, 43.4], [0.39, 12.38, 43.4], [2.42, 13.18, 43.14], [3.57, 10.39, 43.15], [3.54, 12.79, 41.51], [2.44, 15.57, 41.52], [1.6, 13.58, 41.01], [0.39, 10.8, 41.01], [2.45, 11.6, 40.58], [3.54, 14.39, 40.58], [3.54, 11.24, 39.09], [2.44, 14.02, 39.09], [1.6, 12.04, 38.63], [0.39, 14.82, 38.62], [2.44, 15.63, 38.16], [3.54, 12.85, 38.16], [3.53, 15.27, 36.68], [2.45, 12.47, 36.68], [1.6, 10.49, 36.18], [0.39, 13.29, 36.23], [2.44, 14.06, 35.75], [3.54, 11.29, 35.7], [3.48, 13.68, 34.24], [2.43, 10.9, 34.16], [1.53, 14.49, 33.88], [0.39, 11.7, 33.85], [2.41, 12.54, 33.32], [3.47, 15.24, 33.35]], "largest_force_eV_per_A": 0.061}, "notes_on_the_results": {"warnings": ["The joined cell has rearranged, moving an atom of Se in Sb₂Se₃ by 3.0 Å, and another search could end elsewhere."]}, "run_times": ["structure search with the learned potential PET-MAD and D3 (150 atoms): 376 s on 16 vCPUs (AMD EPYC).", "r²SCAN+rVV10 potentials and edges of a bulk crystal in our DFT code (20 atoms): 27 s on 16 vCPUs (AMD EPYC).", "HSE06 band edges of a bulk crystal in our DFT code (20 atoms): 43 s on 16 vCPUs (AMD EPYC).", "r²SCAN+rVV10 relaxation of a slab in our DFT code, 3 runs (60 to 150 atoms): 93 to 2,119 s each on 16 vCPUs (AMD EPYC, Intel Xeon).", "r²SCAN+rVV10 single point of a slab in our DFT code, 3 runs (60 to 150 atoms): 54 to 392 s each on 16 vCPUs (AMD EPYC, Intel Xeon)."]}